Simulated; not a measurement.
{"property": "local vibrational modes of a defect", "host": "α-quartz SiO₂", "formula": "SiO2", "defect": "C on a site of O paired with Sn on a site of Si", "symbol": "C_O–Sn_Si", "charge": "-1", "space_group_of_the_host": "P3_221", "series": ["Local modes of C on a site of O paired with another defect, in α-quartz SiO₂", "Local modes of C_O–Sn_Si in α-quartz SiO₂, by charge", "Local modes of C_O–Sn_Si(-1) across hosts"], "method": "Every value is calculated by DFT, and not measured, in the plane-wave PAW program VASP 6.6.1, and is in the meta-GGA r²SCAN unless it's under another method's name. The cell has 72 sites, on the lattice of r²SCAN in our DFT code, with one mean-value k-point, a cutoff of 500 eV and the PAW files C_GW_new, O_GW_new, Si and Sn_d. Its charge has a uniform background, and its forces no correction for that. Each run began with a rough one in PBEsol, from neutral atoms, whose mismatch in charge can set off a BRMIX warning there. The form and spin that it starts from were the lowest at this charge in HSE06, in a search of many sites, shapes and spins in our DFT code, on an earlier build, in which this charge is stable for some Fermi levels. That leaves out states whose carrier spreads into the host's bands. Such a search misses a lower form in about 4% of cases. r²SCAN relaxed that start, and moved the light atom (C#1) by ±0.02 Å along three axes. The other force constants began as the perfect supercell's in r²SCAN, with guessed springs for new bonds. Those that a local mode needs were then calculated, by further moves along it, until at least 95% of it lay along calculated moves. That analysis is by our own code. To compare methods, the screened hybrid HSE06 and the GGAs PBEsol and RPBE were each set to relax the defect in that cell, and to move it there along the highest of those modes, up to three (only the highest of a degenerate set), allowing for a small change in their shape. All keep that one lattice. Each method's own would change its values. There is no dispersion term, spin–orbit coupling, temperature or zero-point expansion of the lattice.", "lab_check": "For modes of heavier atoms, r²SCAN passed a check against 45 measured lines in semiconductors, with none in an oxide. It found no mode for one. Its harmonic values of the rest were 2.0% off on average and 9% at worst, and its changes between defects in one host were 8% off, with the right sign in 269 of the 270 that were over 3%. HSE06 was about 2% off, and PBEsol and RPBE 3 to 4% too low. Over both H and heavier atoms, 45 isotope shifts were 4.6% off. Most of the measured lines were read in abstracts, reviews and tables, and no mode in a gap of the host's bands was among them.", "known_error": "In 95 defects in oxides, nitrides and other crystals with wide gaps, a cell of about twice this size changed local modes by 0.5% on average and 2.6% at most, but for one that relaxed otherwise. A 2×2×2 k-mesh changed those of about 120 defects by 0.2% on average and 3% at most. Harder PAW files at 950 eV changed 115 defects' modes by 0.5% on average and 7% at most. Moving every atom changed three defects' by at most 0.2%. A mode near a band's edge can count as local in one cell and not in another, and one can be missed if it's weakly localised, above all in a gap, or if it lies mostly on a displaced neighbour. Under 1,000 cm⁻¹ HSE06's values, which come from its forces, are now and then rough. ", "definitions": "A local mode here lies outside the perfect crystal's phonon bands (over 1% above their top, or in a gap and 2.5% clear of them), and has at least 30% of its kinetic energy on the light atoms and their neighbours. The defect's other atoms may have modes of their own, which are given apart, and only where they were calculated and lie over 2% above the bands. The point group is that of the atoms within about 3 Å of the defect, to 0.05 Å. Modes that it makes degenerate are given as one, at their mean, since the cell's shape and its k-points can split them, and can lower the point group too. Wavenumbers are harmonic unless they're called anharmonic, and are for each element's commonest isotope. Whether a mode shows in infrared absorption or Raman scattering isn't calculated. A light atom's force constants and own wavenumbers are with every other atom held, along its three principal axes, and aren't lines of a spectrum. Its quartiles are those of the wavenumbers among which its kinetic energy along that axis is shared once all atoms move. Inside the host's bands these are rough, since they rest mostly on the perfect crystal's force constants, and are no sharp lines. A small v is a vacancy.", "structure_in_r²SCAN": {"shape": "One Sn lies on a 4-fold site of Si, with 3 O at 1.97 to 1.98 Å and 1 C at 2.02 Å. One C lies 0.70 Å from a 2-fold site of O, with 1 Si at 1.78 Å and 1 Sn at 2.02 Å. Those two atoms are 2.02 Å apart.", "point_group": "C1", "atoms_Å": {"C#1": "0.000 0.000 0.000", "Si#2": "-1.669 0.586 0.218", "Sn#3": "0.853 0.912 -1.591"}, "largest_force_left_eV/Å": 0.009}, "electrons_in_r²SCAN": {"net_spin_μB": 1, "moments_in_the_atoms'_spheres_μB": {"C#1": 0.44}, "least_gap_within_one_spin_at_the_k_point_eV": 2.09, "energies_of_other_net_spins_above_it_unrelaxed_eV": {"3 μB": 3.59}}, "top_of_the_host's_phonon_bands_in_r²SCAN": "1226 cm⁻¹, from the force constants of a perfect cell of 144 sites. Those lack the long-range field of the longest longitudinal optical waves, which may lie higher, or in a gap. Without that field a gap among the optical bands can also close, and a mode in it then isn't listed.", "local_modes": [{"r²SCAN_wavenumber_cm⁻¹": 951, "degeneracy": 1, "lies": "in the gap between the host's phonon bands, from 861 to 1062 cm⁻¹", "motion": "It mainly stretches Si#2–C#1.", "shares_of_its_kinetic_energy": {"C#1": 0.67, "Si#2": 0.23}, "moves_for_a_longest_of_1": {"C#1": "0.91 -0.07 -0.41", "Si#2": "-0.37 0.10 0.06"}, "changes_of_bonds_with_those_moves": {"C#1–Si#2": 1.31, "C#1–Sn#3": -0.71}, "direction_of_C#1's_move": "66° from the c axis", "isotopes_in_r²SCAN": [{"change": "¹³C in place of ¹²C at C#1", "wavenumber_cm⁻¹": 926, "shift_cm⁻¹": -24.7}, {"change": "³⁰Si in place of ²⁸Si at Si#2", "wavenumber_cm⁻¹": 944, "shift_cm⁻¹": -7.3}], "by_method_cm⁻¹": {"r²SCAN": 951, "HSE06": 967, "PBEsol": 914, "RPBE": 913}, "methods'_range_as_%_of_their_mean": 5.8}], "light_atoms_in_r²SCAN": [{"atom": "C#1", "neighbours_Å": {"Si#2": 1.783, "Sn#3": 2.022}, "angle_between_them_°": 110, "principal_axes": [{"axis": "-0.87 0.00 0.49", "force_constant_eV/Å²": 32.5, "own_wavenumber_cm⁻¹": 858, "quartiles_cm⁻¹": [720, 950, 950]}, {"axis": "0.37 -0.66 0.65", "force_constant_eV/Å²": 13.3, "own_wavenumber_cm⁻¹": 549, "quartiles_cm⁻¹": [450, 590, 610]}, {"axis": "-0.32 -0.75 -0.58", "force_constant_eV/Å²": 3.26, "own_wavenumber_cm⁻¹": 272, "quartiles_cm⁻¹": [170, 260, 310]}]}], "bonds_by_method_Å": {"C#1–Si#2": {"r²SCAN": 1.783, "HSE06": 1.779, "PBEsol": 1.797, "RPBE": 1.798}}, "host_crystal": {"primitive_cell_Å": ["4.9192 0.0000 0.0000", "-2.4596 4.2602 0.0000", "0.0000 0.0000 5.4160"], "supercell_matrices": {"72 sites": [[-1, -2, -1], [1, 2, -1], [2, 0, -1]]}}, "run_times": ["r²SCAN relaxation, force constants and local modes, in VASP, in the small cell (72 atoms): 2,600 s on 16 vCPUs (AMD EPYC).", "HSE06 relaxation and displacements, in VASP, in the small cell (72 atoms): 3,159 s on 32 vCPUs (Intel Xeon).", "PBEsol relaxation and displacements, in VASP, in the small cell (72 atoms): 659 s on 16 vCPUs (AMD EPYC).", "RPBE relaxation and displacements, in VASP, in the small cell (72 atoms): 1,088 s on 16 vCPUs (AMD EPYC).", "r²SCAN single point at another spin, in VASP, in the small cell (72 atoms): 100 s on 16 vCPUs (AMD EPYC)."]}